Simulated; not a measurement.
{"formula": "Ta12O29(AsO4)", "space_group": "C2", "property": "a calculation that gave no result", "of": {"calculation": "small strains"}, "method": {"name": "small strains, for the crystal as relaxed in r²SCAN", "program": "The DFT code for the ground state"}, "notes": ["The remaining notes are on the crystal's structure and ground state.", "Without a U, r²SCAN can turn an insulating oxide or halide with moments into a metal.", "r²SCAN can give a metal moments that are too large, or that the real one lacks, and can choose the wrong order."], "caution": "The crystal's structure or ground state is in some doubt; see the notes after the results.", "structure": {"cell": {"a": 22.205, "b": 3.842, "c": 17.675, "beta": 123.46}, "sites": [["Ta", "4c", 0.0401, 0.0031, 0.2899], ["Ta", "4c", 0.0844, 0.0053, 0.6238], ["Ta", "4c", 0.1271, 0.0065, 0.9565], ["Ta", "4c", 0.1261, 0.5083, 0.2212], ["Ta", "4c", 0.2072, 1, 0.5346], ["Ta", "4c", 0.2504, 0.0114, 0.8685], ["As", "2a", 0, 0.2583, 0], ["O", "2b", 0, 0.0055, 0.5], ["O", "4c", 0.0228, 0.0044, 0.6733], ["O", "4c", 0.0324, 0.4927, 0.0953], ["O", "4c", 0.0464, 0.0038, 0.8424], ["O", "4c", 0.052, 0.5026, 0.2712], ["O", "4c", 0.0696, 0.0223, 0.0144], ["O", "4c", 0.083, 0.5052, 0.6216], ["O", "4c", 0.1061, 1.0013, 0.2293], ["O", "4c", 0.1251, 0.9995, 0.4074], ["O", "4c", 0.1487, 0.5136, 0.9916], ["O", "4c", 0.1491, 0.0034, 0.5784], ["O", "4c", 0.1722, 0.0073, 0.7505], ["O", "4c", 0.1815, 0.5126, 0.174], ["O", "4c", 0.194, 0.0189, 0.9199], ["O", "4c", 0.2044, 0.495, 0.3446], ["O", "4c", 0.223, 0.4991, 0.5211], ["O", "4c", 0.2251, 0.0127, 0.1014]], "relaxed_in": "r²SCAN", "starting_structure": "a guess, made by putting other elements into another crystal's structure, and relaxing or resizing it with learned potentials"}, "ground_state": {"method": "r²SCAN", "program": "dft", "energy_above_hull_meV_per_atom": 25, "magnetic_order": "ferromagnetic", "kind_of_order_is_decided_in_this_method": false}, "notes_on_the_results": {"notes": ["A strained cell's calculation didn't finish.", "The remaining notes are on the crystal's structure and ground state.", "The magnetic order is undecided, since the lowest states are too close to rank with confidence.", "The ground state's Fermi level lies about 0.4 eV below a gap of about 2.8 eV, with 1 hole between them for every 46 atoms. A functional without exact exchange, or a high symmetry, can spread out a carrier that the real crystal traps."]}, "run_times": {"this_calculation": ["r²SCAN relaxation in a fixed cell for the elastic constants, out of memory (46 atoms, 12×12×12 k-mesh, spin-polarised): 99 s on 16 vCPUs (Intel Xeon)."]}}